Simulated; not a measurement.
{"reaction": "Nb((CH3)3CN)(N(CH3)2)3 + SiH2Cl2 → NbH((CH3)3CN)(N(CH3)2)2 + SiHCl2N(CH3)2", "what": "Exchange of ligands in the gas: N(CH3)2 on Nb changes places with H on the Si of SiH2Cl2.", "abbreviations": {"(CH3)3CN": "tert-butylimido, bound by N"}, "about": "One reaction of two uncharged molecules in the gas. The first is a precursor for atomic layer or chemical vapour deposition, a fragment of one or the product of its earlier exchanges, and the other a co-reactant, etchant, by-product or radical that it may meet. Such reactions run where doses overlap, and are only analogues of those on a surface. The reaction was listed by rule, so the same pair may react faster in another way, and its molecules may never have been made. Each is taken as a monomer, though some, such as BH3 and many of Al's, dimerise. Formulas show which atoms are joined, and no multiple bonds.", "method": {"program": "PySCF 2.15.1, in Gaussian basis sets with density fitting. Elements beyond Kr have scalar-relativistic core potentials, and lighter ones no relativity.", "search": "The learned potential OrbMol-v2 searched each molecule's shapes, conformers and spins. It sought the path from random guesses with the bonds half made, and by drawing the free molecules together, and followed each saddle down on both sides. Isomers of one complex are taken to interconvert freely.", "structures": "The lowest few forms of each molecule and the lowest path's saddles were relaxed in ωB97X-D3(BJ), in def2-TZVP with def2-SVP on C and H. So were that path's intermediates, and the reactants' complex and the deepest one where the potential binds them by over 34 kJ/mol, in one whole spin. That functional also gave the harmonic vibrations (by finite differences), the dipoles, the Mayer bond orders and the Hirshfeld charges, whose free atoms are spherical, spin-restricted Hartree–Fock ones.", "energies": "Single points on those structures in def2-TZVPD, with no counterpoise correction. ωB97M-V is the main method, and each molecule has the spin that is lowest in it. Open shells are unrestricted, and so is a singlet saddle, pair's complex or molecule with a partly filled d shell, where ωB97X-D3(BJ) finds that lower. Those states were tested for stability only in that functional, from which the others start. The d⁰ molecules of Cr, Ru and Os were tested too, unless a doubt says otherwise, but are taken as open shells only where all four functionals prefer that by 8 kJ/mol or more, since exact exchange favours it. Other singlet molecules are restricted and untested. r²SCAN has no exact exchange, and usually puts barriers too low. Spin–orbit coupling is left out, but for the levels of free O, OH and halogen atoms, which are from separate first-order PBE0 runs in our DFT code.", "thermal_terms": "Ideal gases at 1 bar, of rigid rotors with unscaled harmonic vibrations, each in one conformer. The entropy of modes under about 100 cm⁻¹ is damped by Grimme's formula. All the methods share these terms.", "rates": "Transition-state theory from the free reactants over each saddle, with Eckart's tunnelling. That is in series with their meeting, as hard spheres 5 Å across, and with the products' parting, by detailed balance with such a meeting (or for a single product, with its falling apart at kT/h). They're forward rates, in the limit of high pressure, with any complex in a steady state. An error of 10 kJ/mol changes one eightfold at 300 °C. The shared entropies' error can be tenfold too, and isn't in the spread."}, "known_errors": ["Against measurements on small molecules, ωB97M-V missed three of our five marks. Its reaction enthalpies are off by 7 kJ/mol on average (8%) in 27 cases with no transition metal, which passed, and by 20 (24%) in 14 with one, which missed. Its 16 rates of abstraction are off threefold on average, which passed. Its 12 other rates are off twentyfold, and their changes between like cases by 106%, which missed. The worst are its only two of transition metals: Ti(NMe2)4 with NH3 is ten million times too slow, for no known reason, and Fe(CO)4 with H2, which changes spin, 20,000 times too fast. Its 20 activation energies are off by 7 kJ/mol (42%), which missed. In that order CCSD(T), which lacks that Ti case, is off by 6%, 16%, elevenfold, eightfold and 21%. Four more cases have no calculated rate. Nearly all the rates are of silanes and germanes, and none is of Mo, W, Ru, Rh or Ir, nor of an exchange between centres, a silylation, an addition to an oxo or a transfer of O.", "In 47 random cases with a rate, most of them small, a separate search from other random starts gave one over ten times higher in 1 (2%), by 300,000 times, and over ten times lower in 2.", "DFT refines only the potential's lowest saddle for a stage, unless that fails. "], "molecules": {"Nb((CH3)3CN)(N(CH3)2)3": {"spin": "singlet", "reacting_bonds": ["Nb–N 2.00 Å, order 0.85"], "charges_e": ["Nb +0.78"], "dipole_D": 0.88, "symmetry_number": 3}, "SiH2Cl2": {"spin": "singlet", "reacting_bonds": ["Si–H 1.47 Å, order 0.94"], "charges_e": ["Si +0.35"], "dipole_D": 1.23, "symmetry_number": 2}, "NbH((CH3)3CN)(N(CH3)2)2": {"spin": "singlet", "reacting_bonds": ["Nb–H 1.81 Å, order 0.94"], "charges_e": ["Nb +0.69"], "dipole_D": 2.54, "symmetry_number": 1}, "SiHCl2N(CH3)2": {"spin": "singlet", "reacting_bonds": ["Si–N 1.69 Å, order 1.24"], "charges_e": ["Si +0.37"], "dipole_D": 2.58, "symmetry_number": 1}}, "reaction_enthalpy_at_298_K_kJ_mol": {"ωB97M-V": 6.0, "PW6B95-D3(BJ)": 14.0, "PBE0-D3(BJ)": 12.2, "r²SCAN-D4": 15.4, "range": "9.4 kJ/mol, 79% of their mean size", "signs": "agree"}, "of_which_zero_point_kJ_mol": -0.9, "reaction_entropy_at_298_K_J_mol_K": 36.5, "ωB97M-V_reaction_free_energy_at_1_bar_kJ_mol": {"100 °C": -7.6, "200 °C": -11.2, "300 °C": -14.8, "400 °C": -18.4}, "paths": [{"whole_spin": "singlet", "tries": 396, "path": "The lowest that one search found. A lower one may exist.", "another_search": "Those tries were in two searches, of which the other gave a path that DFT didn't confirm whole.", "stages": [{"imaginary_mode_cm-1": "139i", "enthalpy_over_the_free_reactants_at_298_K_kJ_mol": {"ωB97M-V": 14.0, "PW6B95-D3(BJ)": 11.9, "PBE0-D3(BJ)": 15.3, "r²SCAN-D4": 19.9, "range": "8.0 kJ/mol, 52% of their mean size", "signs": "agree"}, "of_which_zero_point_kJ_mol": 5.6, "entropy_at_298_K_J_mol_K": -192.3, "parting": ["Nb–N 2.09 Å, order 0.59", "Si–H 1.48 Å, order 0.87"], "forming": ["Nb–H 2.74 Å, order 0.06", "Si–N 2.59 Å, order 0.18"], "charge_on_the_first_reactants_atoms_e": 0.08, "structure_Å": "Nb 0.00 0.00 0.00; C 2.37 1.62 -2.77; H 3.10 0.99 -2.23; H 1.85 1.00 -3.51; H 2.93 2.40 -3.31; C 1.38 2.25 -1.78; C 2.14 3.14 -0.78; H 2.87 2.54 -0.22; H 2.66 3.95 -1.30; H 1.44 3.58 -0.06; C 0.33 3.08 -2.54; H 0.82 3.89 -3.11; H -0.38 3.53 -1.83; H -0.23 2.44 -3.24; N 0.71 1.21 -1.04; C -1.49 2.42 1.29; H -0.87 2.98 0.57; H -1.25 2.79 2.30; H -2.55 2.67 1.09; N -1.24 1.00 1.16; C -2.04 0.22 2.09; H -1.88 -0.87 1.93; H -1.80 0.44 3.14; H -3.12 0.40 1.94; C 1.22 -1.59 2.19; H 0.13 -1.67 2.36; H 1.62 -2.62 2.12; H 1.66 -1.12 3.09; N 1.51 -0.82 0.99; C 2.93 -0.67 0.77; H 3.11 -0.09 -0.15; H 3.43 -0.15 1.61; H 3.42 -1.66 0.65; C -1.07 -2.71 -0.29; H -0.04 -3.07 -0.17; H -1.52 -2.61 0.72; H -1.64 -3.49 -0.82; N -1.08 -1.46 -1.05; C -2.44 -1.09 -1.43; H -3.13 -1.11 -0.56; H -2.47 -0.09 -1.87; H -2.84 -1.80 -2.18; Cl -0.35 -3.64 -3.22; Si 0.56 -1.81 -3.04; H 1.32 -1.59 -1.79; H 1.62 -1.92 -4.07; Cl -0.58 -0.33 -3.89"}, {"saddle_between": "an intermediate with both the old and the new bonds and the products' complex, by descents on the potential, whose saddle is like this one", "imaginary_mode_cm-1": "41i", "enthalpy_over_the_free_reactants_at_298_K_kJ_mol": {"ωB97M-V": -14.5, "PW6B95-D3(BJ)": -9.5, "PBE0-D3(BJ)": -5.9, "r²SCAN-D4": 0.1, "range": "14.6 kJ/mol, of values near zero", "signs": "too near zero to tell"}, "of_which_zero_point_kJ_mol": 4.2, "entropy_at_298_K_J_mol_K": -186.1, "parting": ["Nb–N 3.31 Å, order 0.03", "Si–H 3.05 Å, order 0.02"], "forming": ["Nb–H 1.81 Å, order 0.94", "Si–N 1.70 Å, order 1.16"], "charge_on_the_first_reactants_atoms_e": 0.13, "structure_Å": "Nb 0.00 0.00 0.00; C 3.13 1.81 -1.80; H 3.65 1.33 -0.96; H 3.74 2.67 -2.14; H 3.07 1.09 -2.63; C 1.73 2.29 -1.37; C 1.88 3.31 -0.23; H 2.38 2.84 0.63; H 2.47 4.18 -0.56; H 0.89 3.66 0.10; C 1.00 2.92 -2.56; H 0.87 2.19 -3.37; H 1.56 3.79 -2.95; H 0.00 3.27 -2.25; N 0.96 1.16 -0.89; C 2.59 -0.90 1.53; H 2.70 -0.65 2.60; H 3.04 -0.09 0.94; H 3.17 -1.83 1.34; N 1.20 -1.07 1.16; C 0.53 -2.11 1.92; H 0.50 -1.89 3.00; H -0.51 -2.24 1.57; H 1.02 -3.09 1.78; C -1.86 0.56 2.27; H -2.96 0.60 2.23; H -1.54 1.14 3.16; H -1.57 -0.49 2.44; N -1.27 1.09 1.05; C -1.66 2.47 0.81; H -2.76 2.56 0.76; H -1.25 2.82 -0.14; H -1.30 3.13 1.62; C 2.54 -2.23 -1.80; H 2.52 -2.91 -0.94; H 3.22 -2.63 -2.56; H 2.93 -1.26 -1.45; N 1.19 -2.04 -2.31; C 1.11 -1.12 -3.44; H 1.74 -1.44 -4.29; H 0.07 -1.03 -3.78; H 1.42 -0.12 -3.12; Cl 0.70 -4.73 -3.81; Si 0.10 -3.34 -2.41; H -1.12 -0.85 -1.15; H -1.24 -2.89 -2.80; Cl 0.02 -4.35 -0.63"}], "lowest_complexes_found": [{"what": "the reactants' complex", "enthalpy_over_the_free_reactants_at_298_K_kJ_mol": {"ωB97M-V": -44.8, "PW6B95-D3(BJ)": -46.1, "PBE0-D3(BJ)": -43.6, "r²SCAN-D4": -36.9, "range": "9.2 kJ/mol, 21% of their mean size", "signs": "agree"}, "entropy_at_298_K_J_mol_K": -196.3, "parting": ["Nb–N 2.19 Å, order 0.48", "Si–H 1.48 Å, order 0.93"], "forming": ["Nb–H 3.36 Å, order 0.03", "Si–N 1.97 Å, order 0.63"], "other_bonds_between_the_two": ["Nb–Cl 2.85 Å, order 0.37"], "charge_on_the_first_reactants_atoms_e": 0.24}, {"what": "an intermediate with both the old and the new bonds", "enthalpy_over_the_free_reactants_at_298_K_kJ_mol": {"ωB97M-V": -38.2, "PW6B95-D3(BJ)": -45.2, "PBE0-D3(BJ)": -40.2, "r²SCAN-D4": -32.7, "range": "12.5 kJ/mol, 32% of their mean size", "signs": "agree"}, "entropy_at_298_K_J_mol_K": -208.1, "parting": ["Nb–N 2.37 Å, order 0.23", "Si–H 1.67 Å, order 0.54"], "forming": ["Nb–H 1.94 Å, order 0.40", "Si–N 1.78 Å, order 0.91"], "other_bonds_between_the_two": ["Nb–Si 2.91 Å, order 0.22", "Nb–Cl 3.03 Å, order 0.25"], "charge_on_the_first_reactants_atoms_e": 0.17}]}], "rates": {"caution": "Some of these results are doubtful; see the notes after them.", "°C": [100, 200, 300, 400], "log10_rate_constant_cm3_per_molecule_and_s": {"ωB97M-V": [-18.5, -17.9, -17.6, -17.3], "PW6B95-D3(BJ)": [-18.2, -17.7, -17.4, -17.1], "PBE0-D3(BJ)": [-18.7, -18.1, -17.7, -17.4], "r²SCAN-D4": [-19.3, -18.6, -18.1, -17.7], "range": [1.1, 0.9, 0.7, 0.6]}, "ωB97M-V_log10_chance_per_collision": [-8.9, -8.4, -8.1, -7.8], "ωB97M-V_limited_at_300_°C_by": "a saddle", "ωB97M-V_tunnelling_factor_at_the_highest_saddle": [1.0, 1.0, 1.0, 1.0], "notes_on_the_results": {"caution": ["The other search's path has no rate, and may lie lower, so the real rate may be far higher than the one given."]}}, "doubts": ["Some of these results are doubtful; see the notes after them."], "notes_on_the_results": {"doubts": ["DFT didn't confirm the potential's lowest saddle for a stage of the singlet path, so the one given is from its next, which was up to 39 kJ/mol higher.", "The other search's path has no rate, and may lie lower, so the real rate may be far higher than the one given."]}, "run_times": ["search over shapes, conformers and spins, with the learned potential OrbMol-v2, 2 runs (34 to 42 atoms): 148 to 233 s each on 16 vCPUs (AMD EPYC).", "ωB97X-D3(BJ) relaxations and vibrations, and single points in four functionals, in PySCF (42 atoms): 8,097 s on 32 vCPUs (AMD EPYC).", "search over shapes, conformers and spins, with the learned potential OrbMol-v2, 2 runs (5 to 13 atoms): 13 to 41 s each on 4 vCPUs (AMD EPYC, Intel Xeon).", "ωB97X-D3(BJ) relaxations and vibrations, and single points in four functionals, in PySCF (5 atoms): 66 s on 4 vCPUs (AMD EPYC).", "ωB97X-D3(BJ) relaxations and vibrations, and single points in four functionals, in PySCF (34 atoms): 4,966 s on 16 vCPUs (AMD EPYC).", "ωB97X-D3(BJ) relaxations and vibrations, and single points in four functionals, in PySCF (13 atoms): 330 s on 8 vCPUs (AMD EPYC).", "search for a reaction's path, with the learned potential OrbMol-v2 (47 atoms): 6,331 s on 16 vCPUs (AMD EPYC).", "ωB97X-D3(BJ) saddle search and vibrations, and single points in four functionals, in PySCF, 2 runs (47 atoms): 20,220 to 44,887 s each on 32 vCPUs (AMD EPYC).", "ωB97X-D3(BJ) relaxation of a complex, its vibrations, and single points in four functionals, in PySCF, 4 runs (47 atoms): 20,070 to 23,696 s each on 32 vCPUs (AMD EPYC).", "search for a reaction's path, with the learned potential OrbMol-v2 (47 atoms): 6,674 s on 32 vCPUs (AMD EPYC).", "a saddle search in PySCF, with no result as it passed its time limit: 60,004 s on 32 vCPUs (AMD EPYC).", "a saddle search in PySCF, with no result as it passed its time limit: 60,004 s on 60 vCPUs (Intel Xeon).", "ωB97X-D3(BJ) single points along a path, in PySCF (47 atoms): 3,107 s on 32 vCPUs (AMD EPYC)."]}